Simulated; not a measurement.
{"formula": "Y3Cu6Ga5", "space_group": "Immm", "property": "plasma frequency and Fermi velocity", "method": {"name": "r²SCAN", "program": "The DFT code and BoltzTraP2 26.3.1", "known_error": "In our tests on 28 metals, its plasma frequencies missed the measured ones by 13% in the median and were mostly too high, most of all in the magnets Fe and FeSn, at 1.7 and 2.6 times the measured."}, "notes": ["BoltzTraP2 interpolated the bands from 1106 irreducible k-points. The sums over the Fermi surface are at 300 K, without spin–orbit coupling. The plasma frequency is Drude's, unscreened. All electrons are taken to have one mean free path λ, which isn't calculated. Correlations that make electrons heavier are left out."], "structure": {"cell": {"a": 4.255, "b": 8.633, "c": 12.55}, "sites": [["Y", "2a", 0, 0, 0], ["Y", "4i", 0, 0, 0.3006], ["Cu", "4h", 0, 0.1866, 0.5], ["Cu", "8l", 0, 0.281, 0.1313], ["Ga", "2d", 0.5, 0, 0.5], ["Ga", "8l", 0, 0.3536, 0.3392]], "relaxed_in": "r²SCAN", "starting_structure": "a guess, made by putting other elements into another crystal's structure, and relaxing or resizing it with learned potentials"}, "values": {"plasma_frequency_eV": 4.1, "rms_fermi_velocity_1e5_m_per_s": 4.77, "resistivity_times_mean_free_path_1e-16_ohm_m2": 15.6, "lowest_plasma_frequency_eV": 3.57, "highest_plasma_frequency_eV": 4.46, "resistivity_times_mean_free_path_along_best_axis_1e-16_ohm_m2": 14.1, "resistivity_times_mean_free_path_along_worst_axis_1e-16_ohm_m2": 18.7}, "ground_state": {"method": "r²SCAN", "program": "dft", "energy_above_hull_meV_per_atom": 10, "magnetic_order": "none"}, "notes_on_the_results": {"notes": ["The plasma frequency is 4.46 eV along a, 4.22 along b and 3.57 along c, with a root mean square of 4.10. On their own k-mesh, these sums have 0.47 states per eV and atom at the Fermi level.", "The resistivity times λ is 14.1 × 10⁻¹⁶ Ω m² along a, 14.8 along b and 18.7 along c, with a harmonic mean of 15.6."]}, "run_times": {"this_property": ["r²SCAN single point with band energies, 8 runs (14 atoms, 288 k-points): from 13 s (bands at 64 k-points) to 47 s (bands at 553 k-points) on 16 vCPUs (AMD EPYC), summing to 4.1 min.", "BoltzTraP2, band interpolation and Boltzmann transport, 4 runs (14 atoms, 8 bands): from 3 s (64 irreducible k-points) to 8 s (1,106 irreducible k-points) on 4 vCPUs (Intel Xeon), summing to 21 s.", "Together these used 67 vCPU-minutes."]}}